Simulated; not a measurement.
{"formula": "Ba5RhSb2", "space_group": "Pbam", "property": "plasma frequency and Fermi velocity", "method": {"name": "r²SCAN+rVV10", "program": "The DFT code and BoltzTraP2 26.3.1", "known_error": "In our tests on 28 metals, its plasma frequencies missed the measured ones by 13% in the median and were mostly too high, most of all in the magnets Fe and FeSn, at 1.7 and 2.6 times the measured."}, "notes": ["BoltzTraP2 interpolated the bands from 168 irreducible k-points. The sums over the Fermi surface are at 300 K, without spin–orbit coupling. The plasma frequency is Drude's, unscreened. All electrons are taken to have one mean free path λ, which isn't calculated. Correlations that make electrons heavier are left out."], "structure": {"cell": {"a": 8.861, "b": 13.639, "c": 5.084}, "sites": [["Ba", "2a", 0, 0, 0], ["Ba", "4g", 0.1373, 0.303, 0], ["Ba", "4h", 0.1864, 0.5739, 0.5], ["Rh", "2c", 0, 0.5, 0], ["Sb", "4h", 0.0738, 0.8301, 0.5]], "relaxed_in": "r²SCAN+rVV10", "starting_structure": "a guess, made by putting other elements into another crystal's structure, and relaxing or resizing it with learned potentials"}, "values": {"plasma_frequency_eV": 1.44, "rms_fermi_velocity_1e5_m_per_s": 4.07, "resistivity_times_mean_free_path_1e-16_ohm_m2": 98.0, "lowest_plasma_frequency_eV": 0.39, "highest_plasma_frequency_eV": 2.09, "resistivity_times_mean_free_path_along_best_axis_1e-16_ohm_m2": 46.0, "resistivity_times_mean_free_path_along_worst_axis_1e-16_ohm_m2": null}, "ground_state": {"method": "r²SCAN+rVV10", "program": "dft", "energy_above_hull_meV_per_atom": 0, "magnetic_order": "none"}, "notes_on_the_results": {"notes": ["The plasma frequency is 2.09 eV along c, 1.31 along a and 0.39 along b, with a root mean square of 1.44. On their own k-mesh, these sums have 0.18 states per eV and atom at the Fermi level.", "The resistivity times λ is 46.0 × 10⁻¹⁶ Ω m² along c, 124 along a and 1200 along b, with a harmonic mean of 98.0. A product of over 999 isn't given as a value, since it is only rough, and the k-mesh's noise can make it far too low."]}, "run_times": {"this_property": ["r²SCAN+rVV10 single point with band energies, 5 runs (16 atoms, 72 k-points): from 19 s (bands at 36 k-points) to 64 s (bands at 320 k-points) on 16 vCPUs (AMD EPYC), summing to 3.4 min.", "BoltzTraP2, band interpolation and Boltzmann transport, 3 runs (16 atoms, 4 bands): from 2 s (36 irreducible k-points) to 2 s (168 irreducible k-points) on 4 vCPUs (Intel Xeon), summing to 6 s.", "Together these used 55 vCPU-minutes."]}}